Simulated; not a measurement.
{"reaction": "Pt(acac)2 + H2 → PtH2(acac)2", "what": "Oxidative addition in the gas: the metal inserts into the H–H bond of H2.", "abbreviations": {"acac": "acetylacetonate, C5H7O2"}, "about": "One reaction of two uncharged molecules in the gas. The first is a precursor for atomic layer or chemical vapour deposition, a fragment of one or the product of its earlier exchanges, and the other a co-reactant, etchant, by-product or radical that it may meet. Such reactions run where doses overlap, and are only analogues of those on a surface. The reaction was listed by rule, so the same pair may react faster in another way, and its molecules may never have been made. Each is taken as a monomer, though some, such as BH3 and many of Al's, dimerise. Formulas show which atoms are joined, and no multiple bonds.", "method": {"program": "PySCF 2.15.1, in Gaussian basis sets with density fitting. Elements beyond Kr have scalar-relativistic core potentials, and lighter ones no relativity.", "search": "The learned potential OrbMol-v2 searched each molecule's shapes, conformers and spins. It sought the path from random guesses with the bonds half made, and by drawing the free molecules together, and followed each saddle down on both sides. Isomers of one complex are taken to interconvert freely.", "structures": "The lowest few forms of each molecule and the lowest path's saddles were relaxed in ωB97X-D3(BJ), in def2-TZVP with def2-SVP on C and H. So were that path's intermediates, and the reactants' complex and the deepest one where the potential binds them by over 34 kJ/mol, in one whole spin. That functional also gave the harmonic vibrations (by finite differences), the dipoles, the Mayer bond orders and the Hirshfeld charges, whose free atoms are spherical, spin-restricted Hartree–Fock ones.", "energies": "Single points on those structures in def2-TZVPD, with no counterpoise correction. ωB97M-V is the main method, and each molecule has the spin that is lowest in it. Open shells are unrestricted, and so is a singlet saddle, pair's complex or molecule with a partly filled d shell, where ωB97X-D3(BJ) finds that lower. Those states were tested for stability only in that functional, from which the others start. The d⁰ molecules of Cr, Ru and Os were tested too, unless a doubt says otherwise, but are taken as open shells only where all four functionals prefer that by 8 kJ/mol or more, since exact exchange favours it. Other singlet molecules are restricted and untested. r²SCAN has no exact exchange, and usually puts barriers too low. Spin–orbit coupling is left out, but for the levels of free O, OH and halogen atoms, which are from separate first-order PBE0 runs in our DFT code.", "thermal_terms": "Ideal gases at 1 bar, of rigid rotors with unscaled harmonic vibrations, each in one conformer. The entropy of modes under about 100 cm⁻¹ is damped by Grimme's formula. All the methods share these terms."}, "known_errors": ["Against measurements on small molecules, ωB97M-V missed three of our five marks. Its reaction enthalpies are off by 7 kJ/mol on average (8%) in 27 cases with no transition metal, which passed, and by 20 (24%) in 14 with one, which missed. Its 16 rates of abstraction are off threefold on average, which passed. Its 12 other rates are off twentyfold, and their changes between like cases by 106%, which missed. The worst are its only two of transition metals: Ti(NMe2)4 with NH3 is ten million times too slow, for no known reason, and Fe(CO)4 with H2, which changes spin, 20,000 times too fast. Its 20 activation energies are off by 7 kJ/mol (42%), which missed. In that order CCSD(T), which lacks that Ti case, is off by 6%, 16%, elevenfold, eightfold and 21%. Four more cases have no calculated rate. Nearly all the rates are of silanes and germanes, and none is of Mo, W, Ru, Rh or Ir, nor of an exchange between centres, a silylation, an addition to an oxo or a transfer of O.", "In 47 random cases with a rate, most of them small, a separate search from other random starts gave one over ten times higher in 1 (2%), by 300,000 times, and over ten times lower in 2.", "DFT refines only the potential's lowest saddle for a stage, unless that fails. "], "molecules": {"Pt(acac)2": {"spin": "singlet", "charges_e": ["Pt +0.34"], "dipole_D": 0.0, "symmetry_number": 4}, "H2": {"spin": "singlet", "reacting_bonds": ["H–H 0.76 Å, order 1.00"], "dipole_D": 0.0, "symmetry_number": 2}, "PtH2(acac)2": {"spin": "singlet", "reacting_bonds": ["Pt–H 1.53 Å, order 0.92"], "charges_e": ["Pt +0.50"], "dipole_D": 2.89, "symmetry_number": 2}}, "the_parted_bond_in_the_product": "H–H 2.04 Å, order 0.02", "reaction_enthalpy_at_298_K_kJ_mol": {"ωB97M-V": 9.4, "PW6B95-D3(BJ)": 19.6, "PBE0-D3(BJ)": 3.2, "r²SCAN-D4": -10.1, "range": "29.7 kJ/mol, 281% of their mean size", "signs": "differ"}, "of_which_zero_point_kJ_mol": 21.0, "reaction_entropy_at_298_K_J_mol_K": -105.4, "ωB97M-V_reaction_free_energy_at_1_bar_kJ_mol": {"100 °C": 49.2, "200 °C": 60.6, "300 °C": 72.2, "400 °C": 83.9}, "paths": [{"whole_spin": "singlet", "tries": 240, "path": "None was found, which doesn't show that the reaction is slow."}], "run_times": ["search over shapes, conformers and spins, with the learned potential OrbMol-v2, 2 runs (29 to 31 atoms): 145 to 173 s each on 16 vCPUs (AMD EPYC).", "ωB97X-D3(BJ) relaxations and vibrations, and single points in four functionals, in PySCF, 2 runs (29 to 31 atoms): 3,255 to 6,827 s each on 16 vCPUs (AMD EPYC).", "search over shapes, conformers and spins, with the learned potential OrbMol-v2 (2 atoms): 12 s on 4 vCPUs (Intel Xeon).", "ωB97X-D3(BJ) relaxations and vibrations, and single points in four functionals, in PySCF (2 atoms): 8 s on 4 vCPUs (AMD EPYC).", "search for a reaction's path, with the learned potential OrbMol-v2, 2 runs (31 atoms): 1,344 to 1,992 s each on 16 vCPUs (AMD EPYC, Intel Xeon)."]}